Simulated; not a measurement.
{"formula": "CsScNpS5", "space_group": "Cmcm", "property": "effective masses", "method": {"name": "r²SCAN+rVV10 without spin–orbit coupling or phonons, as the bare bands' conductivity masses, averaged over each edge's carriers at 300 K", "program": "The DFT code and BoltzTraP2 26.3.1", "known_error": "We have no test on magnets or on bands as narrow as its electrons', whose masses depend strongly on the functional, and whose real carriers often hop as small polarons."}, "notes": ["A carrier's mass is the harmonic mean over directions.", "The distance to the next band is the least at one k-point, among the states within 0.1 eV of the edge.", "A density-of-states mass is that of one band with both spins which would hold as many carriers.", "The moments are held in their order, which a real crystal may have lost at 300 K. Another order, even of nearly the same energy, can halve or double a heavy mass.", "Values are capped at 50 mₑ. A heavier mass is only rough, and the interpolation's noise can make it far too light.", "In reality an actinide's 5f bands are much changed by spin–orbit coupling and by correlation, which are left out, so the figures for any edge that is made of them are only a rough guide.", "Coordinates of k are in the reciprocal axes of the conventional cell.", "The remaining notes are on the crystal's structure and ground state.", "A partly filled 5f shell has several states in r²SCAN, and a calculation can end in one that is up to 0.1 eV per atom above the lowest, with another gap and another ranking of the magnetic orders.", "The ground state's moments on neptunium are the spins alone, without the orbital moments that spin–orbit coupling brings. The real moments on neptunium, and their order, may be quite different, or they may vanish.", "r²SCAN puts the filled 5f levels of neptunium too high and the empty ones too low, so the real gap may be much wider than r²SCAN's.", "r²SCAN+rVV10 can choose the wrong magnetic order, or give one to a crystal that really has none."], "caution": "Some of these results are doubtful; see the notes after them.", "values": {"electron_mass_mₑ": 9.5, "electron_masses_by_direction_mₑ": {"along a": 3.5, "along c": 42, "along b": "over 50"}, "electron_density_of_states_mass_mₑ": 9.1, "effective_density_of_conduction_states_at_300_K_per_cm3": 6.9e+20, "conduction_bottom_at": "near k = (0.47, 1, 0)", "distance_to_the_next_conduction_band_of_its_spin_eV": 0.0, "distance_to_the_conduction_bottom_of_the_other_spin_eV": 0.83, "hole_mass_mₑ": 0.65, "hole_masses_by_direction_mₑ": {"along a": 0.28, "along c": 1.0, "along b": 14}, "hole_density_of_states_mass_mₑ": 0.7, "effective_density_of_valence_states_at_300_K_per_cm3": 1.5e+19, "valence_top_at": "Γ", "distance_to_the_next_valence_band_of_its_spin_eV": 0.25, "distance_to_the_valence_top_of_the_other_spin_eV": 0.66}, "structure": {"cell": {"a": 3.9, "b": 20.799, "c": 10.072}, "sites": [["Cs", "4c", 0, 0.1622, 0.25], ["Sc", "4a", 0, 0, 0], ["Np", "4c", 0, 0.3841, 0.25], ["S", "4c", 0, 0.9779, 0.25], ["S", "8f", 0, 0.1985, 0.6467], ["S", "8f", 0, 0.4177, 0.5145]], "relaxed_in": "r²SCAN+rVV10", "starting_structure": "a guess, made by putting other elements into another crystal's structure, and relaxing or resizing it with learned potentials"}, "ground_state": {"method": "r²SCAN+rVV10", "program": "dft", "energy_above_hull_meV_per_atom": 0, "magnetic_order": "ferromagnetic", "kind_of_order_is_decided_in_this_method": false}, "notes_on_the_results": {"notes": ["Electrons, whose edge lies at a point near k = (0.47, 1, 0): 3.52 mₑ along a, 42.2 along c and 120 along b, with a harmonic mean of 9.47. Their density-of-states mass, that of one band with both spins which would hold as many carriers as all their valleys do, is 9.13 mₑ. At the edge's own wavevector, the next band of its spin lies 0.03 eV higher. Among the states within 0.1 eV of the edge, that vertical distance falls to zero. The other spin's edge lies about 0.83 eV higher.", "The gap of these bands, 0.44 eV, is well under HSE06's, 1.65, so a light band's mass is probably too light.", "The remaining notes are on the crystal's structure and ground state.", "The magnetic order is undecided, since the lowest states are too close to rank with confidence."]}, "run_times": {"this_property": ["r²SCAN+rVV10 single point with band energies, 7 runs (16 atoms, 120 k-points, spin-polarised): from 22 s (bands at 1 k-point) to 3.3 min (bands at 320 k-points) on 16 vCPUs, summing to 12 min.", "BoltzTraP2, band interpolation and Boltzmann transport (16 atoms, 7 bands, 516 irreducible k-points): 11 s on 4 vCPUs (AMD EPYC).", "Together these used 3.1 vCPU-hours."]}}